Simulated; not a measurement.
{"material": "F-43m GaN(110) on Ibam Ba₂ZnAs₂(010)", "family": "junctions of semiconductors and insulators", "design": {"substrate": "Ba2ZnAs2", "film": "GaN F-43m", "fit": 1}, "method": "One abrupt interface between two stoichiometric slabs in vacuum, at 0 K, with the film strained to the substrate. Indices are on the axes of each space group's standard setting. Each crystal was relaxed beforehand in r²SCAN+rVV10 in VASP. The learned potential PET-MAD ranked its faces and endings, and with D3 chose the arrangement, and but for magnetic metals and some other magnets set the film's thinning and inner displacements and each slab's far face, which DFT holds as they are. r²SCAN+rVV10 in our DFT code (PAW, 480 eV, dipole correction) relaxed up to 6 Å on each side of the interface, and the same atoms of each slab alone, for up to three pairs of endings. The values are those of the pair with the highest work of separation less the cost of its two cuts, which is the potential's less what the bare slabs gain in DFT. Band edges are those of the unstrained bulk crystals in HSE06, plus any spin–orbit shift from r²SCAN in VASP, lined up by the atoms' potentials in each slab's middle, and followed to the interface along any field there.", "check_against_measurements": {"summary": "The valence offsets were compared with published measurements on 103 pairs, whatever face was measured, and the conduction offsets on 40, many of them derived from measured gaps. They were 0.91 and 0.93 eV off (root mean square). Half of the valence offsets were within 0.38 eV, but 19 missed by over 1 eV, and the worst by 3.9 eV. Sorted afterwards, those with a face that is said to be made neutral by a partly filled plane, or with a warning of a field, did no better than predicting no change, and those with a gap of over 6 eV were about 1.2 eV off. The work and the dipole are unchecked. About a fifth of the library was added after this comparison: most of its magnets, ordered alloys and semimetals, every crystal of over 24 atoms, and those with Pr, Nd or a noble gas.", "properties": {"valence offset": {"bar": "missed, with a mean error in a change of 0.92 eV, against a bar of 0.35 and 1.76 for predicting no change", "least_change_taken_as_resolved": "0.95 eV"}, "conduction offset": {"bar": "missed, with a mean error in a change of 0.70 eV, against a bar of 0.35 and 1.42 for predicting no change", "least_change_taken_as_resolved": "0.95 eV"}}}, "known_limit": "Our DFT code often warns that a k-mesh, which is shifted off Γ, lacks the crystal's symmetry. For 107 bulk crystals with that warning, the HSE06 gaps were within 0.1 eV of VASP's. Its effect on the slabs is untested.", "warnings": ["Nothing tests how far the two crystals would react in time, or whether this interface could be grown. Other faces, endings or oxygen contents can give very different values."], "caution": "Some of these results are doubtful; see the notes after them.", "substrate": {"formula": "Ba2ZnAs2", "space_group": "Ibam", "lattice_lengths_A": [6.881, 13.437, 6.543], "face": "(010)", "cells_in_the_ending": 1, "outer_planes_before_relaxing": "Ba₂, As₂ at 0.4 Å, Zn₂ at 1.9 Å", "on_the_relaxed_bare_face": "each element's outermost atom lies at a depth of 0.0 Å for Ba, 0.4 Å for As and 1.9 Å for Zn", "hse06_gap_eV": 1.12, "r2scan_rvv10_gap_without_spin_orbit_coupling_eV": 0.87, "spin_orbit_coupling_included": true, "bare_ionisation_energy_eV": 2.94, "bare_electron_affinity_eV": 1.83}, "film": {"formula": "GaN", "space_group": "F-43m", "lattice_lengths_A": [4.497, 4.497, 4.497], "face": "(110)", "cells_in_the_ending": 1, "outer_planes_before_relaxing": "GaN, GaN at 1.6 Å", "on_the_relaxed_bare_face": "each element's outermost atom lies at a depth of 0.0 Å for N and 0.2 Å for Ga", "note": "The lattice lengths are the unstrained crystal's, and the bare levels the strained film's.", "hse06_gap_eV": 3.0, "r2scan_rvv10_gap_without_spin_orbit_coupling_eV": 2.14, "spin_orbit_coupling_included": true, "bare_ionisation_energy_eV": 6.68, "bare_electron_affinity_eV": 3.68}, "fit": "6 cells of GaN(110) on 2 of Ba₂ZnAs₂(010), with [1-10] along [001], in 90.0 Å² and 224 atoms; the film is strained by +2.9% and +2.0% in the plane and −1.0% along its normal", "values": {"valence_offset_eV": -1.91, "conduction_offset_eV": -0.03, "work_of_separation_J_per_m2": 0.98, "shortest_distance_across_A": 2.37, "interface_dipole_eV": 1.82, "alignment": "between types I and II, as the two conduction edges are nearly level"}, "standard_errors": {}, "definitions": {"valence_offset_eV": "The film's valence edge less the substrate's.", "conduction_offset_eV": "The film's conduction edge less the substrate's.", "work_of_separation_J_per_m2": "The energy to part the interface into two relaxed slabs, with the film still strained.", "shortest_distance_across_A": "The shortest distance between an atom of the substrate and one of the film.", "interface_dipole_eV": "How far joining raises the film's levels against the substrate's, from where a common vacuum level puts them."}, "search": ["the learned potential PET-MAD, with D3's dispersion, relaxed 32 placings, and has a work of separation of 0.97 J/m² for this one", "Ba₂ZnAs₂ ends, before relaxing and in one cell of its face, in Ba₂, As₂ at 0.4 Å, Zn₂ at 1.9 Å", "GaN ends, before relaxing and in one cell of its face, in GaN, GaN at 1.6 Å"], "other_endings": [], "bonding": "shortest distance across 2.37 Å (Ga–As, the film's atom first); contacts within 1.17 times their covalent radii and 0.7 Å of both atoms' shortest: Ga–As 3.3 per nm² at 2.37–2.68 Å, N–Ba 10.0 per nm² at 2.90–3.03 Å, Ga–Ba 6.7 per nm² at 3.04–3.49 Å", "structure": {"cell_A": [[6.543, 0.0, 0.0], [0.0, 13.761, 0.0], [0.0, 0.0, 57.6]], "symbols": "Ba Ba As As Zn Zn As As Ba Ba Ba Ba As As Zn Zn As As Ba Ba Ba Ba As As Zn Zn As As Ba Ba Ba Ba As As Zn Zn As As Ba Ba Ba Ba As As Zn Zn As As Ba Ba Ba Ba As As Zn Zn As As Ba Ba Ba Ba As As Zn Zn As As Ba Ba Ba Ba As As Zn Zn As As Ba Ba Ga N Ga N Ga N Ga N Ga N Ga N Ga N Ga N Ga N Ga N Ga N Ga N Ga N Ga N Ga N Ga N Ga N Ga N Ga N Ga N Ga N Ga N Ga N Ga N Ga N Ga N Ga N Ga N Ga N Ga N Ga N Ga N Ga N Ga N Ga N Ga N Ga N Ga N Ga N Ga N Ga N Ga N Ga N Ga N Ga N Ga N Ga N Ga N Ga N Ga N Ga N Ga N Ga N Ga N Ga N Ga N Ga N Ga N Ga N Ga N Ga N Ga N Ga N Ga N Ga N Ga N Ga N Ga N Ga N Ga N Ga N Ga N", "substrate_atoms": 80, "positions_from_the_learned_potential_A": [[6.54, 5.43, 7.06], [3.27, 1.46, 7.07], [3.27, 4.83, 7.52], [6.54, 2.06, 7.52], [1.64, 3.45, 8.96], [4.91, 3.45, 8.96], [3.27, 2.05, 10.35], [6.54, 4.84, 10.35], [6.54, 1.34, 10.8], [3.27, 5.55, 10.81], [3.27, 2.1, 13.75], [0.0, 4.78, 13.75], [6.54, 1.39, 14.17], [3.27, 5.5, 14.17], [4.91, 6.88, 15.62], [1.64, 6.88, 15.62], [0.0, 5.5, 17.06], [3.27, 1.39, 17.06], [3.27, 4.78, 17.49], [6.54, 2.1, 17.49], [0.0, 5.54, 20.47], [3.27, 1.34, 20.47], [3.27, 4.83, 20.89], [6.54, 2.06, 20.89], [1.64, 3.44, 22.34], [4.91, 3.44, 22.34], [3.27, 2.06, 23.78], [0.0, 4.83, 23.78], [6.54, 1.34, 24.21], [3.27, 5.54, 24.21], [3.34, 2.25, 27.18], [0.06, 4.87, 27.15], [0.09, 1.34, 27.5], [3.35, 5.64, 27.66], [4.93, 0.02, 28.9], [1.78, 0.01, 28.91], [0.08, 5.35, 30.29], [3.35, 1.32, 30.29], [3.35, 4.93, 31.08], [0.08, 1.81, 30.9], [6.54, 12.31, 7.06], [3.27, 8.34, 7.07], [3.27, 11.71, 7.52], [6.54, 8.94, 7.52], [1.64, 10.33, 8.96], [4.91, 10.33, 8.96], [3.27, 8.93, 10.35], [6.54, 11.72, 10.35], [6.54, 8.22, 10.8], [3.27, 12.43, 10.81], [3.27, 8.98, 13.75], [0.0, 11.66, 13.75], [6.54, 8.27, 14.17], [3.27, 12.38, 14.17], [4.91, 13.76, 15.62], [1.64, 13.76, 15.62], [0.0, 12.38, 17.06], [3.27, 8.27, 17.06], [3.27, 11.66, 17.49], [6.54, 8.98, 17.49], [0.0, 12.42, 20.47], [3.27, 8.22, 20.47], [3.27, 11.71, 20.89], [6.54, 8.94, 20.89], [1.64, 10.32, 22.34], [4.91, 10.32, 22.34], [3.27, 8.94, 23.78], [0.0, 11.71, 23.78], [6.54, 8.22, 24.21], [3.27, 12.42, 24.21], [3.34, 8.94, 27.13], [0.08, 11.61, 27.18], [0.07, 8.29, 27.67], [3.36, 12.3, 27.49], [5.04, 7.03, 29.18], [1.66, 7.02, 29.18], [0.09, 12.39, 30.43], [3.35, 8.25, 30.65], [3.36, 11.52, 30.67], [0.09, 9.24, 31.84], [5.0, 5.15, 50.32], [0.09, 4.29, 50.54], [3.36, 7.65, 49.04], [4.99, 6.56, 49.0], [4.99, 5.37, 47.39], [3.36, 4.24, 47.42], [3.36, 7.67, 45.84], [4.99, 6.54, 45.84], [4.99, 5.38, 44.27], [3.36, 4.25, 44.27], [0.09, 7.67, 42.7], [4.99, 6.54, 42.7], [4.99, 5.38, 41.12], [0.09, 4.25, 41.12], [3.36, 7.67, 39.55], [4.99, 6.54, 39.55], [4.99, 5.41, 37.98], [3.36, 4.26, 37.99], [3.36, 7.69, 36.37], [4.98, 6.57, 36.41], [4.94, 5.39, 34.89], [3.36, 4.2, 34.9], [3.35, 7.51, 33.15], [4.88, 6.27, 33.2], [5.0, 0.56, 50.32], [0.09, 13.47, 50.54], [3.36, 3.06, 49.04], [4.99, 1.97, 49.0], [4.99, 0.78, 47.39], [3.36, 13.42, 47.42], [3.36, 3.08, 45.84], [4.99, 1.96, 45.84], [4.99, 0.79, 44.27], [3.36, 13.43, 44.27], [0.09, 3.08, 42.7], [4.99, 1.96, 42.7], [4.99, 0.79, 41.12], [0.09, 13.43, 41.12], [3.36, 3.08, 39.55], [4.99, 1.96, 39.55], [5.0, 0.77, 38.0], [3.36, 13.43, 37.99], [3.36, 3.05, 36.49], [5.0, 1.93, 36.43], [5.03, 0.75, 34.84], [3.36, 13.47, 34.88], [3.36, 2.78, 33.61], [5.06, 2.05, 33.33], [5.0, 9.74, 50.32], [0.09, 8.88, 50.54], [3.36, 12.24, 49.04], [4.99, 11.14, 49.0], [4.99, 9.96, 47.39], [3.36, 8.83, 47.42], [3.36, 12.26, 45.84], [4.99, 11.13, 45.84], [4.99, 9.96, 44.27], [3.36, 8.84, 44.27], [0.09, 12.26, 42.7], [4.99, 11.13, 42.7], [4.99, 9.96, 41.12], [0.09, 8.84, 41.12], [3.36, 12.26, 39.55], [4.99, 11.13, 39.55], [5.0, 9.95, 37.97], [3.36, 8.84, 37.95], [3.36, 12.23, 36.49], [4.98, 11.12, 36.38], [5.02, 9.91, 34.78], [3.36, 8.78, 34.69], [3.36, 12.02, 33.67], [4.97, 11.16, 33.21], [1.73, 5.15, 50.32], [3.36, 4.29, 50.54], [0.09, 7.65, 49.04], [1.72, 6.56, 49.0], [1.72, 5.37, 47.39], [0.09, 4.24, 47.42], [0.09, 7.67, 45.84], [1.72, 6.54, 45.84], [1.72, 5.38, 44.27], [0.09, 4.25, 44.27], [3.36, 7.67, 42.7], [1.72, 6.54, 42.7], [1.72, 5.38, 41.12], [3.36, 4.25, 41.12], [0.09, 7.67, 39.55], [1.72, 6.54, 39.55], [1.72, 5.41, 37.98], [0.09, 4.28, 38.01], [0.09, 7.72, 36.3], [1.73, 6.57, 36.41], [1.77, 5.39, 34.89], [0.09, 4.35, 35.0], [0.08, 6.14, 32.54], [1.83, 6.26, 33.19], [1.73, 0.56, 50.32], [3.36, 13.47, 50.54], [0.09, 3.06, 49.04], [1.72, 1.97, 49.0], [1.72, 0.78, 47.39], [0.09, 13.42, 47.42], [0.09, 3.08, 45.84], [1.72, 1.96, 45.84], [1.72, 0.79, 44.27], [0.09, 13.43, 44.27], [3.36, 3.08, 42.7], [1.72, 1.96, 42.7], [1.72, 0.79, 41.12], [3.36, 13.43, 41.12], [0.09, 3.08, 39.55], [1.72, 1.96, 39.55], [1.71, 0.76, 38.0], [0.08, 13.4, 37.94], [0.09, 3.07, 36.54], [1.71, 1.93, 36.43], [1.69, 0.75, 34.84], [0.09, 13.4, 34.74], [0.09, 2.97, 33.78], [1.66, 2.04, 33.33], [1.73, 9.74, 50.32], [3.36, 8.88, 50.54], [0.09, 12.24, 49.04], [1.72, 11.14, 49.0], [1.72, 9.96, 47.39], [0.09, 8.83, 47.42], [0.09, 12.26, 45.84], [1.72, 11.13, 45.84], [1.72, 9.96, 44.27], [0.09, 8.84, 44.27], [3.36, 12.26, 42.7], [1.72, 11.13, 42.7], [1.72, 9.96, 41.12], [3.36, 8.84, 41.12], [0.09, 12.26, 39.55], [1.72, 11.13, 39.55], [1.72, 9.95, 37.97], [0.09, 8.83, 37.95], [0.09, 12.21, 36.37], [1.74, 11.12, 36.38], [1.7, 9.91, 34.78], [0.09, 8.89, 34.75], [0.09, 12.23, 33.13], [1.74, 11.16, 33.21]], "relaxed_positions_A": [[6.54, 5.43, 7.06], [3.27, 1.46, 7.07], [3.27, 4.83, 7.52], [6.54, 2.06, 7.52], [1.64, 3.45, 8.96], [4.91, 3.45, 8.96], [3.27, 2.05, 10.35], [6.54, 4.84, 10.35], [6.54, 1.34, 10.8], [3.27, 5.55, 10.81], [3.27, 2.1, 13.75], [0.0, 4.78, 13.75], [6.54, 1.39, 14.17], [3.27, 5.5, 14.17], [4.91, 6.88, 15.62], [1.64, 6.88, 15.62], [0.0, 5.5, 17.06], [3.27, 1.39, 17.06], [3.27, 4.78, 17.49], [6.54, 2.1, 17.49], [0.0, 5.54, 20.47], [3.27, 1.34, 20.47], [3.27, 4.83, 20.89], [6.54, 2.06, 20.89], [1.64, 3.44, 22.34], [4.91, 3.44, 22.34], [3.27, 2.06, 23.78], [0.0, 4.83, 23.78], [6.54, 1.34, 24.21], [3.27, 5.54, 24.21], [3.32, 2.22, 27.19], [0.05, 4.86, 27.16], [0.06, 1.36, 27.52], [3.33, 5.61, 27.67], [4.91, 0.02, 28.92], [1.76, 0.01, 28.93], [0.06, 5.33, 30.31], [3.33, 1.32, 30.34], [3.34, 4.89, 31.09], [0.07, 1.8, 30.9], [6.54, 12.31, 7.06], [3.27, 8.34, 7.07], [3.27, 11.71, 7.52], [6.54, 8.94, 7.52], [1.64, 10.33, 8.96], [4.91, 10.33, 8.96], [3.27, 8.93, 10.35], [6.54, 11.72, 10.35], [6.54, 8.22, 10.8], [3.27, 12.43, 10.81], [3.27, 8.98, 13.75], [0.0, 11.66, 13.75], [6.54, 8.27, 14.17], [3.27, 12.38, 14.17], [4.91, 13.76, 15.62], [1.64, 13.76, 15.62], [0.0, 12.38, 17.06], [3.27, 8.27, 17.06], [3.27, 11.66, 17.49], [6.54, 8.98, 17.49], [0.0, 12.42, 20.47], [3.27, 8.22, 20.47], [3.27, 11.71, 20.89], [6.54, 8.94, 20.89], [1.64, 10.32, 22.34], [4.91, 10.32, 22.34], [3.27, 8.94, 23.78], [0.0, 11.71, 23.78], [6.54, 8.22, 24.21], [3.27, 12.42, 24.21], [3.32, 8.93, 27.15], [0.05, 11.64, 27.19], [0.06, 8.33, 27.75], [3.33, 12.29, 27.51], [5.01, 7.01, 29.19], [1.66, 7.0, 29.18], [0.07, 12.37, 30.45], [3.34, 8.25, 30.68], [3.34, 11.53, 30.69], [0.07, 9.23, 31.76], [4.99, 5.15, 50.34], [0.08, 4.29, 50.55], [3.35, 7.65, 49.05], [4.99, 6.56, 49.01], [4.99, 5.37, 47.4], [3.35, 4.24, 47.43], [3.35, 7.67, 45.86], [4.99, 6.55, 45.86], [4.99, 5.38, 44.28], [3.35, 4.25, 44.28], [0.08, 7.67, 42.71], [4.99, 6.55, 42.71], [4.99, 5.38, 41.13], [0.08, 4.25, 41.13], [3.35, 7.67, 39.56], [4.99, 6.55, 39.56], [4.99, 5.41, 37.98], [3.35, 4.27, 38.0], [3.35, 7.7, 36.37], [4.98, 6.58, 36.42], [4.94, 5.39, 34.89], [3.35, 4.2, 34.91], [3.35, 7.49, 33.15], [4.88, 6.26, 33.21], [4.99, 0.56, 50.34], [0.08, 13.47, 50.55], [3.35, 3.07, 49.05], [4.99, 1.97, 49.01], [4.99, 0.78, 47.4], [3.35, 13.42, 47.43], [3.35, 3.08, 45.86], [4.99, 1.96, 45.86], [4.99, 0.79, 44.28], [3.35, 13.43, 44.28], [0.08, 3.08, 42.71], [4.99, 1.96, 42.71], [4.99, 0.79, 41.13], [0.08, 13.43, 41.13], [3.35, 3.08, 39.56], [4.99, 1.96, 39.56], [5.0, 0.77, 38.01], [3.35, 13.43, 38.01], [3.35, 3.05, 36.5], [5.0, 1.93, 36.44], [5.02, 0.75, 34.84], [3.35, 13.47, 34.89], [3.35, 2.78, 33.61], [5.05, 2.04, 33.34], [4.99, 9.74, 50.34], [0.08, 8.88, 50.55], [3.35, 12.24, 49.05], [4.99, 11.15, 49.01], [4.99, 9.96, 47.4], [3.35, 8.83, 47.43], [3.35, 12.26, 45.86], [4.99, 11.13, 45.86], [4.99, 9.96, 44.28], [3.35, 8.84, 44.28], [0.08, 12.26, 42.71], [4.99, 11.13, 42.71], [4.99, 9.96, 41.13], [0.08, 8.84, 41.13], [3.35, 12.26, 39.56], [4.99, 11.13, 39.56], [5.0, 9.95, 37.98], [3.35, 8.84, 37.97], [3.35, 12.24, 36.5], [4.97, 11.12, 36.39], [5.0, 9.91, 34.78], [3.35, 8.78, 34.71], [3.35, 12.02, 33.68], [4.96, 11.16, 33.22], [1.72, 5.15, 50.34], [3.36, 4.29, 50.55], [0.08, 7.65, 49.05], [1.72, 6.56, 49.01], [1.72, 5.37, 47.4], [0.08, 4.24, 47.43], [0.08, 7.67, 45.86], [1.72, 6.55, 45.86], [1.72, 5.38, 44.28], [0.08, 4.25, 44.28], [3.35, 7.67, 42.71], [1.72, 6.55, 42.71], [1.72, 5.38, 41.13], [3.35, 4.25, 41.13], [0.08, 7.67, 39.56], [1.72, 6.55, 39.56], [1.72, 5.41, 37.98], [0.08, 4.28, 38.03], [0.08, 7.72, 36.3], [1.72, 6.58, 36.42], [1.76, 5.39, 34.89], [0.08, 4.35, 35.01], [0.07, 6.12, 32.54], [1.82, 6.26, 33.2], [1.72, 0.56, 50.34], [3.36, 13.47, 50.55], [0.08, 3.07, 49.05], [1.72, 1.97, 49.01], [1.72, 0.78, 47.4], [0.08, 13.42, 47.43], [0.08, 3.08, 45.86], [1.72, 1.96, 45.86], [1.72, 0.79, 44.28], [0.08, 13.43, 44.28], [3.35, 3.08, 42.71], [1.72, 1.96, 42.71], [1.72, 0.79, 41.13], [3.35, 13.43, 41.13], [0.08, 3.08, 39.56], [1.72, 1.96, 39.56], [1.7, 0.77, 38.01], [0.08, 13.4, 37.96], [0.08, 3.07, 36.54], [1.7, 1.93, 36.44], [1.68, 0.75, 34.84], [0.08, 13.4, 34.76], [0.08, 2.97, 33.78], [1.65, 2.04, 33.34], [1.72, 9.74, 50.34], [3.36, 8.88, 50.55], [0.08, 12.24, 49.05], [1.72, 11.15, 49.01], [1.72, 9.96, 47.4], [0.08, 8.83, 47.43], [0.08, 12.26, 45.86], [1.72, 11.13, 45.86], [1.72, 9.96, 44.28], [0.08, 8.84, 44.28], [3.35, 12.26, 42.71], [1.72, 11.13, 42.71], [1.72, 9.96, 41.13], [3.35, 8.84, 41.13], [0.08, 12.26, 39.56], [1.72, 11.13, 39.56], [1.71, 9.95, 37.98], [0.08, 8.83, 37.97], [0.08, 12.21, 36.37], [1.74, 11.12, 36.39], [1.7, 9.91, 34.78], [0.08, 8.9, 34.76], [0.08, 12.22, 33.13], [1.74, 11.16, 33.22]], "largest_force_eV_per_A": 0.077}, "notes_on_the_results": {"warnings": ["The joined cell has rearranged, moving an atom of Ga in GaN by 1.7 Å, and another search could end elsewhere."]}, "run_times": ["structure search with the learned potential PET-MAD and D3 (224 atoms): 622 s on 16 vCPUs (AMD EPYC).", "r²SCAN+rVV10 potentials and edges of a bulk crystal in our DFT code, 2 runs (2 to 10 atoms): 6 to 11 s each on 16 vCPUs (AMD EPYC).", "HSE06 band edges of a bulk crystal in our DFT code, 2 runs (2 to 10 atoms): 4 to 13 s each on 16 vCPUs (AMD EPYC).", "r²SCAN+rVV10 relaxation of a slab in our DFT code, 3 runs (80 to 224 atoms): 143 to 1,315 s each on 16 vCPUs (AMD EPYC).", "r²SCAN+rVV10 single point of a slab in our DFT code, 3 runs (80 to 224 atoms): 76 to 588 s each on 16 vCPUs (AMD EPYC, Intel Xeon)."]}